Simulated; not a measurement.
{"property": "segregation of a dopant, solute or vacancy to a planar fault", "host": "InP", "host_structure": "zinc-blende", "fault": "antiphase boundary on (1 1 0)", "guest": "Ca on a site of In, at a charge of −1", "series": ["Guests on sites of In at the antiphase boundary on (1 1 0) in zinc-blende InP"], "definition": "A segregation energy is that of the cell with the guest at a site, less that with it at the reference, 7.3 Å from the fault's middle. A negative one means that the fault binds the guest. The two elements change places across the boundary, so that as built like atoms bond, as many of each. As the clean fault relaxed, its two sides moved 0.7 Å sideways from the ideal structure's. The cell has a uniform background of opposite charge, and no free carriers. The record is for this charge alone, which needn't be the stable one.", "method": "r²SCAN, with plane waves and PAW, in a fixed periodic cell of 192 sites, in which the faults lie 17 Å apart and the guest 11.8 Å from its images. The learned potential PET-MAD, which knows no charge, relaxed 16 starts, with the guest or its neighbours pushed off each site. r²SCAN relaxed every atom, from each ideal site, shaken and without symmetry. The plane waves faded out smoothly about a cutoff of 360 eV, with Gaussian smearing of 0.01 eV, and energies are taken to zero width. The k-mesh was 2×2×1, shifted off Γ. The DFT code's search for lower electronic states ran on each final structure, and included magnetic ones. HSE06 and PBEsol repeated the main sites as single points on r²SCAN's structures, at 300 and 300 eV. The structures were scaled by 0.995 for PBEsol, which brings the pure host to that functional's own volume. There is no spin–orbit coupling, and no vibration or temperature. Neighbours are listed out to 3.12 Å, or to 1.22 times the nearest one's distance if that is more.", "known_errors": "No segregation energy has been checked against a measurement. Wider or longer cells moved ten guests' energies by 0.003 eV (3%) on average, and at most by 0.019. A search with about three times the starts, and harder shakes, changed one of 32 cases drawn at random by over 0.01 eV: an interstitial H, by 0.08. None of those guests had a lone pair.", "doubts": ["Some of these results are doubtful; see the notes after them."], "segregation_energy_on_the_site_nearest_the_fault's_middle_eV": {"r2SCAN": 0.758, "HSE06": 0.785, "PBEsol": 0.66}, "agreement": "The methods agree on the sign. They span 0.125, or 17% of their mean size.", "lowest_site_near_the_fault": {"height_ang": -3.08, "segregation_energy_eV": {"r2SCAN": -0.181, "HSE06": -0.183, "PBEsol": -0.176}}, "sites": [{"height_ang": -1.02, "segregation_energy_eV": {"r2SCAN": 0.758, "HSE06": 0.785, "PBEsol": 0.66}, "r2SCAN": {"without_the_guest": {"neighbours_ang": "1 P at 2.552, 2 P at 2.594, 1 In at 2.752", "bader_charge_e": 0.67}, "neighbours_ang": "1 P at 2.695, 2 P at 2.713, 1 In at 3.004", "move_off_the_site_ang": 0.43, "bader_charge_e": 1.41, "gap_on_a_mesh_that_misses_the_band_edges_eV": 1.19}}, {"height_ang": -3.08, "segregation_energy_eV": {"r2SCAN": -0.181, "HSE06": -0.183, "PBEsol": -0.176}, "r2SCAN": {"without_the_guest": {"neighbours_ang": "2 P at 2.554, 1 P at 2.573, 1 P at 2.616", "bader_charge_e": 0.97}, "neighbours_ang": "2 P at 2.723, 1 P at 2.745, 1 P at 2.759", "move_off_the_site_ang": 0.09, "bader_charge_e": 1.44, "gap_on_a_mesh_that_misses_the_band_edges_eV": 1.37}}, {"height_ang": -5.27, "segregation_energy_eV": {"r2SCAN": 0.092}, "r2SCAN": {"without_the_guest": {"neighbours_ang": "1 P at 2.545, 1 P at 2.551, 2 P at 2.558", "bader_charge_e": 0.97}, "neighbours_ang": "3 P at 2.717, 1 P at 2.723", "move_off_the_site_ang": 0.03, "bader_charge_e": 1.44, "gap_on_a_mesh_that_misses_the_band_edges_eV": 1.42}}, {"height_ang": -7.27, "role": "the reference", "stands_at_eV": 0.0, "r2SCAN": {"without_the_guest": {"neighbours_ang": "3 P at 2.559, 1 P at 2.564", "bader_charge_e": 0.97}, "neighbours_ang": "2 P at 2.725, 2 P at 2.735", "move_off_the_site_ang": 0.09, "bader_charge_e": 1.44, "gap_on_a_mesh_that_misses_the_band_edges_eV": 1.51}}], "clean_fault_r2SCAN": {"energy_mJ_per_m2": 469, "expansion_along_the_normal_ang": 0.007, "volume_for_each_site_ang3": 25.77}, "perfect_crystal_r2SCAN": {"space_group": "F-43m (216)", "unstrained_cell_to_which_the_indices_refer": {"a_ang": 5.907, "b_ang": 5.907, "c_ang": 5.907, "alpha": 90.0, "beta": 90.0, "gamma": 90.0}, "bulk_modulus_at_fixed_shape_and_sites_GPa": 68, "unstrained_gap_eV": 1.03}, "structures_r2SCAN": {"about": "The atoms are those nearest the guest, in Å from it, with z along the fault's normal.", "cell_ang": [[0.0, 11.814, 0.0], [-12.53, 0.0, 0.0], [0.0, 0.0, 33.429]], "at_a_height_of_-1.02_ang": ["Ca 0.000 0.000 0.000", "P 0.002 -1.783 -2.020", "P 2.298 1.399 0.350", "P -2.298 1.400 0.350", "In 0.001 -2.123 2.124", "P -2.130 2.282 2.360", "P 2.133 2.282 2.360", "In 0.002 -0.198 -3.972", "In -2.145 2.881 -1.753", "In 2.148 2.880 -1.752", "In -2.096 -3.141 -1.760", "In 2.099 -3.141 -1.761", "In -4.195 -0.297 0.333", "In 4.196 -0.297 0.333", "In 0.002 3.761 2.354", "P 0.002 -0.868 4.446", "P -2.077 1.319 -3.829", "P 2.080 1.319 -3.829", "P 0.002 4.278 -1.874"], "at_the_reference": ["Ca 0.000 0.000 0.000", "P -2.178 1.629 -0.165", "P 2.178 1.628 -0.165", "P 0.000 -1.507 -2.280", "P 0.001 -1.562 2.248", "In -2.092 -2.934 1.976", "In 2.093 -2.934 1.976", "In 0.001 0.067 4.164", "In -4.167 0.093 -0.081", "In 4.168 0.094 -0.081", "In -2.120 3.045 1.907", "In 2.121 3.045 1.907", "In -2.079 -2.922 -2.285", "In 2.080 -2.922 -2.285", "In 0.000 0.037 -4.260", "In -2.120 3.048 -2.241", "In 2.121 3.048 -2.241"]}, "notes_on_the_results": {"doubts": ["The two farthest sites differ by 0.092 eV, or 12% of the largest energy near the fault, so the reference is that uncertain."]}, "run_times": ["r²SCAN relaxation of the perfect crystal, in the DFT code (2 atoms): 7 s on 8 vCPUs (AMD EPYC).", "a search of a boundary's structures on the learned potential PET-MAD (32 atoms): 33 s on 16 vCPUs (Intel Xeon).", "r²SCAN relaxation of a fault, with single points of it and of the perfect crystal, in the DFT code (32 atoms): 157 s on 16 vCPUs (AMD EPYC).", "a search of a guest's sites and forms on the learned potential PET-MAD (192 atoms): 82 s on 16 vCPUs (AMD EPYC).", "r²SCAN runs of the wide cell without a guest, in the DFT code, 2 runs (192 atoms): 25 to 101 s each on 16 vCPUs (AMD EPYC, Intel Xeon).", "r²SCAN relaxation and single point of a guest at one site, in the DFT code, 4 runs (192 atoms): 305 to 821 s each on 16 vCPUs (AMD EPYC, Intel Xeon).", "HSE06 single points on r²SCAN's structures, in the DFT code (192 atoms): 2,505 s on 32 vCPUs (AMD EPYC 9755).", "PBEsol search for the perfect crystal's volume, in the DFT code (2 atoms): 4 s on 8 vCPUs (AMD EPYC).", "PBEsol single points on r²SCAN's structures, in the DFT code, 3 runs (192 atoms): 254 to 405 s each on 16 vCPUs (Intel Xeon)."]}